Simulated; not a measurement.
{"formula": "HfMn4Ge6", "space_group": "Fmm2", "property": "orbital make-up of the electronic states", "method": {"name": "r²SCAN, with Löwdin's projections of the states", "program": "our DFT code", "known_error": "In our tests on 61 crystals, our DFT code and VASP agreed within 0.05 eV on a centre and 1 point on a share nine times in ten, but another choice of orbitals often changes a share by 10 to 60% of itself, and typically moves a centre by 0.1 eV, or by 0.3 for an early metal's d and 0.7 for a metal's p."}, "notes": ["Our DFT code projects the states on free atoms' orbitals, made orthogonal by Löwdin's method, and our own script averages over energy, so counts and shares are approximate.", "A shell's centre is the mean energy of the middle 80% of its filled states, over all its element's atoms, and its marks are the means around their 10% and 90% points. Its count includes its share of the bonds, so a formally empty shell has one too.", "Energies are from the Fermi level, and states are counted down to −12 eV, or −17 for Hf 5d, Ge 4s and Ge 4p. A shell may have gaps between its marks, so its centre is a mean and needn't be a level. Weight in a distant band can pull a mark far out, and the centre too.", "Densities of states are of both spins, and are converged to about 5%, except beside narrow peaks and in dips. Those at the Fermi level are averaged over about 0.1 eV, so beside a steep edge they take in its tail.", "The rest of the states lies in shells that aren't named, such as most elements' outer s, or in no orbital, as between the atoms. Most metals' empty p shells aren't projected on, so their neighbours' counts and shares take in part of that weight.", "These states are calculated without spin–orbit coupling, which would split Hf 5d.", "The remaining notes are on the crystal's structure and ground state.", "r²SCAN can give a metal moments that are too large, or that the real one lacks, and can choose the wrong order."], "values": {"filled_shells": {"Hf 5d": {"electrons_per_atom": 2.9, "centre_eV": -2.76, "lower_mark_eV": -7.9, "upper_mark_eV": -0.6}, "Mn 3d": {"electrons_per_atom": 6.0, "centre_eV": -2.27, "lower_mark_eV": -4.7, "upper_mark_eV": -0.7}, "Ge 4s": {"electrons_per_atom": 1.5, "centre_eV": -8.89, "lower_mark_eV": -11.3, "upper_mark_eV": -4.0}, "Ge 4p": {"electrons_per_atom": 2.8, "centre_eV": -3.66, "lower_mark_eV": -7.8, "upper_mark_eV": -1.2}}, "states_at_the_fermi_level_per_eV_per_atom": 0.56, "mean_states_per_eV_per_atom_in_ranges_from_the_fermi_level": {"−1.5 to 0 eV": 0.68, "−0.3 to 0 eV": 0.37, "0 to 0.3 eV": 0.57, "0 to 1.5 eV": 0.61}, "shares_at_the_fermi_level_percent": {"Mn 3d": 58, "Ge 4p": 25, "Hf 5d": 10, "Ge 4s": 3, "the rest": 4}, "states_at_the_fermi_level_per_eV_per_atom_of_its_element": {"Hf 5d": 0.65, "Mn 3d": 0.9, "Ge 4s": 0.029, "Ge 4p": 0.26}}, "structure": {"cell": {"a": 8.861, "b": 8.932, "c": 8.819}, "sites": [["Hf", "4a", 0, 0, 0], ["Mn", "8c", 0, 0.1716, 0.451], ["Mn", "8d", 0.1702, 0, 0.5962], ["Ge", "8b", 0.25, 0.25, 0.0144], ["Ge", "8c", 0, 0.1846, 0.7281], ["Ge", "8d", 0.1688, 0, 0.3051]], "relaxed_in": "r²SCAN", "starting_structure": "a guess, made by putting other elements into a known structure and scaling its cell"}, "ground_state": {"method": "r²SCAN", "program": "our DFT code", "energy_above_hull_meV_per_atom": 260, "magnetic_order": "antiferromagnetic"}, "notes_on_the_results": {"notes": ["Within 1.5 eV of the Fermi level the density of states, per eV and atom and averaged over about 0.1 eV, is highest (0.99) at −1.20 eV. Within 1.5 eV of the Fermi level it is lowest (0.31) at −0.20 eV.", "The remaining notes are on the crystal's structure and ground state.", "The crystal's relaxation began in space group I-42m with 11 atoms in the primitive cell, and didn't keep that symmetry."]}, "run_times": {"this_property": ["Our DFT code, r²SCAN single point with density of states (22 atoms, 144 k-points, 968-point k-mesh for the density of states, spin-polarised): 6.0 min on 16 vCPUs (Intel Xeon)."]}}